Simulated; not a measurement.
{"material": "A monolayer of TaOBr₂, of NbOI₂'s type, with 180° walls", "method": "Plane-wave PAW DFT in VASP, with static nuclei and no spin or spin–orbit coupling, for a free-standing layer. The layer's type of structure is assumed, and it may never have been made in that form. The FFT grids are set by hand, so that compared runs share them, and VASP warns wherever one is under its accurate size.", "definitions": "The layer has metal–oxygen chains along x, which halogens bridge along y, in a rectangular cell of 8 atoms. Its polar shift is the metals' along x, from midway between their oxygens. The pairing is the difference between the long and short metal–metal distances along y.", "known_errors": ["These walls weren't checked against measurements. Their energy follows the depth of the polar well, which differs widely between the methods."], "notes_on_the_results": {"doubts": ["No result for r²SCAN+rVV10: The layer has no polar well, and so no wall.", "No result for PBEsol: The layer has no polar well, and so no wall.", "No result for LDA: The layer has no polar well, and so no wall."]}, "run_times": ["r²SCAN+rVV10 relaxation in VASP, 3 runs (8 atoms): 239 to 1,727 s each on 16 vCPUs (AMD EPYC).", "PBEsol relaxation in VASP, 2 runs (8 atoms): 99 to 1,099 s each on 16 vCPUs (AMD EPYC).", "LDA relaxation in VASP, 2 runs (8 atoms): 120 to 909 s each on 16 vCPUs (AMD EPYC)."]}